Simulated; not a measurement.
{"series": "Clusters of 3 atoms on θ-TaN(0001), with a full layer of NH in the places of the next N", "what_changes": "the metal", "about": "These values are gathered from the members' own records, and the series may have further members that aren't given here. A pair of members is compared in the methods that have both. The methods disagree on it if two put it in opposite orders, each by more than any stated margin, and it's otherwise too close to tell if one is within that margin. Signs are counted likewise. A percentage is null where the mean size is within the margin. Agreement between methods doesn't show that they're right.", "quantities": [{"quantity": "heaped less flat, for the whole cluster (positive if flat is lower), in eV", "methods_and_checks": ["Slab DFT in our DFT code, on the lowest flat and heaped clusters that a search with learned potentials and DFT found. Each semilocal method relaxed those, and any hybrid's or VASP's values are single points. A positive binding is a gain. One that breaks or much stretches a bond of the slab counts as reacted, and is used only where no other was found, or where most clusters react. A cluster is heaped if an atom sits on top of others, or stands over 1.2 Å above one and clearly further from the slab, so an upright one counts. Any other is called flat, and can be tilted, puckered or even three-dimensional. Either may be a saddle. This method missed our own marks against measurements. In r²SCAN+rVV10, dimers' binding on metals had a median error of 47% (0.09 eV; always guessing the measured median gives 34%), too strong in 6 of 14, with the right sign in 10 of 11 changes over 0.1 eV. Lone atoms' binding, nearly all on metals, had a median error of 26% (0.53 eV; always guessing the measured median gives 15%), too strong in 21 of 26, with the right sign in 48 of 62 changes over 0.1 eV. Whether the flat cluster of six is the lower gave the observed wetting in 50 of 59 pairs, and wrongly said 'wets' in 9 and 'does not wet' in 0, while guessing that metals alone are wetted gets 50. No nitride, silica or passivated face was among these. The search can miss a form's lowest cluster, and the slab, its mesh or a sheet's cell can be too small. A search of twice the effort from another seed, on 25 random pairs whose surface mostly stays intact, ended over 0.1 eV lower for 8 of 129 structures and as much higher for 1 (by at most 1.2 eV, or 11% of that one's binding against free atoms). It found 6 forms that the first hadn't, and missed 3. With a denser mesh (and a metal one layer thicker) or a wider sheet, the binding per atom of 12 clusters of four against free atoms moved by at most 0.09 eV (2%). Heaped less flat moved by at most 0.11 eV (10% of its mean size), but for one case whose new search missed the lowest heap, by 2.0 eV."], "members": [{"member": "Ag", "note": "In r²SCAN+rVV10 its lone adatom is another, from a wider search. Its own record lists doubts.", "PBEsol": -0.61, "r²SCAN+rVV10": -0.78, "RPBE": 0.29}, {"member": "Al", "note": "A reacted structure lies 1.9 eV lower in PBEsol. Its own record lists doubts.", "PBEsol": -0.1, "r²SCAN+rVV10": 0.04, "RPBE": -0.49}, {"member": "Au", "note": "In r²SCAN+rVV10 its lone adatom is another, from a wider search. Its own record lists doubts.", "PBEsol": 0.4, "RPBE": 0.8}, {"member": "Bi", "note": "Its own record lists doubts.", "RPBE": 0.0}, {"member": "Co", "note": "Its own record lists doubts.", "PBEsol": 2.06, "r²SCAN+rVV10": 0.82, "RPBE": 1.28}, {"member": "Cu", "note": "Its own record lists doubts.", "PBEsol": -1.0, "r²SCAN+rVV10": -1.1}, {"member": "In", "note": "Its own record lists doubts.", "r²SCAN+rVV10": 0.22, "RPBE": -0.1}, {"member": "Mg", "note": "A reacted structure lies 1.3 eV lower in PBEsol. Its own record lists doubts.", "PBEsol": 0.32, "r²SCAN+rVV10": 0.56, "RPBE": -0.1}, {"member": "Mn", "note": "A reacted structure lies 2.0 eV lower in PBEsol. Its own record lists doubts.", "PBEsol": 1.06, "r²SCAN+rVV10": 0.52}, {"member": "Mo", "note": "A reacted structure lies 2.5 eV lower in PBEsol. Its own record lists doubts.", "PBEsol": -2.52, "r²SCAN+rVV10": -2.05, "RPBE": -2.26}, {"member": "Nb", "note": "A reacted structure lies 5.9 eV lower in PBEsol. Its own record lists doubts.", "PBEsol": 0.41, "RPBE": -0.25}, {"member": "Ni", "note": "A reacted structure lies 0.7 eV lower in PBEsol. Its own record lists doubts.", "PBEsol": 1.57, "r²SCAN+rVV10": 1.13, "RPBE": 0.95}, {"member": "Pd", "note": "Its flat form's atoms differ in height by 1.2 Å, so that form isn't a level layer. Its own record lists doubts.", "PBEsol": -0.34, "r²SCAN+rVV10": -0.33}, {"member": "Pt", "note": "A reacted structure lies 1.9 eV lower in PBEsol. Its own record lists doubts.", "PBEsol": -1.3, "r²SCAN+rVV10": -1.34, "RPBE": -0.85}, {"member": "Rh", "note": "Its own record lists doubts.", "PBEsol": 2.89}, {"member": "Ru", "note": "A reacted structure lies 3.0 eV lower in PBEsol. Its own record lists doubts.", "PBEsol": -2.09, "RPBE": -1.68}, {"member": "Sb", "note": "Its flat form's atoms differ in height by 1.2 Å, so that form isn't a level layer. Its own record lists doubts.", "PBEsol": 0.43, "r²SCAN+rVV10": 0.35}, {"member": "Sn", "note": "Its own record lists doubts.", "RPBE": -0.17}, {"member": "W", "note": "A reacted structure lies 4.9 eV lower in PBEsol. Its own record lists doubts.", "PBEsol": -3.19, "r²SCAN+rVV10": -2.74, "RPBE": -3.05}, {"member": "Zn", "note": "Its own record lists doubts.", "PBEsol": 0.2}]}, {"quantity": "binding per atom, against lone adatoms, in eV", "methods_and_checks": ["Slab DFT in our DFT code, on the lowest flat and heaped clusters that a search with learned potentials and DFT found. Each semilocal method relaxed those, and any hybrid's or VASP's values are single points. A positive binding is a gain. One that breaks or much stretches a bond of the slab counts as reacted, and is used only where no other was found, or where most clusters react. A cluster is heaped if an atom sits on top of others, or stands over 1.2 Å above one and clearly further from the slab, so an upright one counts. Any other is called flat, and can be tilted, puckered or even three-dimensional. Either may be a saddle. This method missed our own marks against measurements. In r²SCAN+rVV10, dimers' binding on metals had a median error of 47% (0.09 eV; always guessing the measured median gives 34%), too strong in 6 of 14, with the right sign in 10 of 11 changes over 0.1 eV. Lone atoms' binding, nearly all on metals, had a median error of 26% (0.53 eV; always guessing the measured median gives 15%), too strong in 21 of 26, with the right sign in 48 of 62 changes over 0.1 eV. Whether the flat cluster of six is the lower gave the observed wetting in 50 of 59 pairs, and wrongly said 'wets' in 9 and 'does not wet' in 0, while guessing that metals alone are wetted gets 50. No nitride, silica or passivated face was among these. The search can miss a form's lowest cluster, and the slab, its mesh or a sheet's cell can be too small. A search of twice the effort from another seed, on 25 random pairs whose surface mostly stays intact, ended over 0.1 eV lower for 8 of 129 structures and as much higher for 1 (by at most 1.2 eV, or 11% of that one's binding against free atoms). It found 6 forms that the first hadn't, and missed 3. With a denser mesh (and a metal one layer thicker) or a wider sheet, the binding per atom of 12 clusters of four against free atoms moved by at most 0.09 eV (2%). Heaped less flat moved by at most 0.11 eV (10% of its mean size), but for one case whose new search missed the lowest heap, by 2.0 eV."], "members": [{"member": "Ag", "note": "In r²SCAN+rVV10 its lone adatom is another, from a wider search. Its own record lists doubts.", "PBEsol": 1.01, "r²SCAN+rVV10": 0.97, "RPBE": 0.7}, {"member": "Al", "note": "A reacted structure lies 1.9 eV lower in PBEsol. Its own record lists doubts.", "PBEsol": -0.47, "r²SCAN+rVV10": -0.61, "RPBE": -0.36}, {"member": "Au", "note": "In r²SCAN+rVV10 its lone adatom is another, from a wider search. Its own record lists doubts.", "PBEsol": 0.76, "r²SCAN+rVV10": 0.81, "RPBE": 0.72}, {"member": "Bi", "note": "Its own record lists doubts.", "PBEsol": 1.24, "r²SCAN+rVV10": 1.32, "RPBE": 1.43}, {"member": "Co", "note": "Its own record lists doubts.", "PBEsol": 0.7, "RPBE": 0.66}, {"member": "Cu", "note": "Its own record lists doubts.", "PBEsol": 0.35, "r²SCAN+rVV10": 0.42}, {"member": "In", "note": "Its own record lists doubts.", "PBEsol": -0.17, "RPBE": -0.19}, {"member": "Mg", "note": "A reacted structure lies 1.3 eV lower in PBEsol. Its own record lists doubts.", "PBEsol": -0.17, "r²SCAN+rVV10": -0.16, "RPBE": -0.16}, {"member": "Mn", "note": "A reacted structure lies 2.0 eV lower in PBEsol. Its own record lists doubts.", "PBEsol": 0.12, "r²SCAN+rVV10": -0.46}, {"member": "Mo", "note": "A reacted structure lies 2.5 eV lower in PBEsol. Its own record lists doubts.", "PBEsol": 0.74, "r²SCAN+rVV10": 0.53, "RPBE": 0.87}, {"member": "Nb", "note": "A reacted structure lies 5.9 eV lower in PBEsol. Its own record lists doubts.", "PBEsol": -0.42, "r²SCAN+rVV10": -0.52, "RPBE": -0.33}, {"member": "Ni", "note": "A reacted structure lies 0.7 eV lower in PBEsol. Its own record lists doubts.", "r²SCAN+rVV10": 0.52, "RPBE": 0.65}, {"member": "Pd", "note": "Its flat form's atoms differ in height by 1.2 Å, so that form isn't a level layer. Its own record lists doubts.", "PBEsol": 0.77, "r²SCAN+rVV10": 0.69, "RPBE": 0.9}, {"member": "Pt", "note": "A reacted structure lies 1.9 eV lower in PBEsol. Its own record lists doubts.", "PBEsol": 1.4, "r²SCAN+rVV10": 1.4, "RPBE": 1.5}, {"member": "Re", "note": "A reacted structure lies 1.8 eV lower in PBEsol. Its own record lists doubts.", "PBEsol": 1.39, "r²SCAN+rVV10": 1.32, "RPBE": 1.51}, {"member": "Rh", "note": "Its own record lists doubts.", "PBEsol": 1.76}, {"member": "Ru", "note": "A reacted structure lies 3.0 eV lower in PBEsol. Its own record lists doubts.", "PBEsol": 0.78, "RPBE": 0.94}, {"member": "Sb", "note": "Its flat form's atoms differ in height by 1.2 Å, so that form isn't a level layer. Its own record lists doubts.", "PBEsol": 1.14, "r²SCAN+rVV10": 1.17}, {"member": "Sn", "note": "Its own record lists doubts.", "PBEsol": -0.42, "r²SCAN+rVV10": -0.55, "RPBE": -0.31}, {"member": "Ta", "note": "The surface reacts, and a lower structure may well have been missed.", "PBEsol": 0.41}, {"member": "Ti", "note": "The surface reacts, and a lower structure may well have been missed.", "PBEsol": 0.31, "r²SCAN+rVV10": 0.25, "RPBE": 0.19}, {"member": "W", "note": "A reacted structure lies 4.9 eV lower in PBEsol. Its own record lists doubts.", "PBEsol": 0.8, "r²SCAN+rVV10": 0.66, "RPBE": 0.86}, {"member": "Zn", "note": "Its own record lists doubts.", "PBEsol": 0.22, "RPBE": 0.04}]}, {"quantity": "energy per atom over the bulk metal, in eV", "methods_and_checks": ["Slab DFT in our DFT code, on the lowest flat and heaped clusters that a search with learned potentials and DFT found. Each semilocal method relaxed those, and any hybrid's or VASP's values are single points. A positive binding is a gain. One that breaks or much stretches a bond of the slab counts as reacted, and is used only where no other was found, or where most clusters react. A cluster is heaped if an atom sits on top of others, or stands over 1.2 Å above one and clearly further from the slab, so an upright one counts. Any other is called flat, and can be tilted, puckered or even three-dimensional. Either may be a saddle. This method missed our own marks against measurements. In r²SCAN+rVV10, dimers' binding on metals had a median error of 47% (0.09 eV; always guessing the measured median gives 34%), too strong in 6 of 14, with the right sign in 10 of 11 changes over 0.1 eV. Lone atoms' binding, nearly all on metals, had a median error of 26% (0.53 eV; always guessing the measured median gives 15%), too strong in 21 of 26, with the right sign in 48 of 62 changes over 0.1 eV. Whether the flat cluster of six is the lower gave the observed wetting in 50 of 59 pairs, and wrongly said 'wets' in 9 and 'does not wet' in 0, while guessing that metals alone are wetted gets 50. No nitride, silica or passivated face was among these. The search can miss a form's lowest cluster, and the slab, its mesh or a sheet's cell can be too small. A search of twice the effort from another seed, on 25 random pairs whose surface mostly stays intact, ended over 0.1 eV lower for 8 of 129 structures and as much higher for 1 (by at most 1.2 eV, or 11% of that one's binding against free atoms). It found 6 forms that the first hadn't, and missed 3. With a denser mesh (and a metal one layer thicker) or a wider sheet, the binding per atom of 12 clusters of four against free atoms moved by at most 0.09 eV (2%). Heaped less flat moved by at most 0.11 eV (10% of its mean size), but for one case whose new search missed the lowest heap, by 2.0 eV."], "members": [{"member": "Ag", "note": "In r²SCAN+rVV10 its lone adatom is another, from a wider search. Its own record lists doubts.", "PBEsol": 1.57, "r²SCAN+rVV10": 1.58, "RPBE": 1.14}, {"member": "Al", "note": "A reacted structure lies 1.9 eV lower in PBEsol. Its own record lists doubts.", "PBEsol": 0.5, "r²SCAN+rVV10": 0.35, "RPBE": 0.55}, {"member": "Au", "note": "In r²SCAN+rVV10 its lone adatom is another, from a wider search. Its own record lists doubts.", "PBEsol": 1.62, "r²SCAN+rVV10": 1.64, "RPBE": 0.97}, {"member": "Co", "note": "Its own record lists doubts.", "PBEsol": 1.51, "r²SCAN+rVV10": 1.73, "RPBE": 1.69}, {"member": "Cu", "note": "Its own record lists doubts.", "PBEsol": 1.7, "r²SCAN+rVV10": 1.73}, {"member": "Mg", "note": "A reacted structure lies 1.3 eV lower in PBEsol. Its own record lists doubts.", "PBEsol": 0.19, "r²SCAN+rVV10": -0.03, "RPBE": 0.45}, {"member": "Mo", "note": "A reacted structure lies 2.5 eV lower in PBEsol. Its own record lists doubts.", "PBEsol": 2.68, "r²SCAN+rVV10": 2.7, "RPBE": 2.64}, {"member": "Nb", "note": "A reacted structure lies 5.9 eV lower in PBEsol. Its own record lists doubts.", "PBEsol": 2.22, "r²SCAN+rVV10": 2.15, "RPBE": 2.3}, {"member": "Ni", "note": "A reacted structure lies 0.7 eV lower in PBEsol. Its own record lists doubts.", "PBEsol": 1.61, "r²SCAN+rVV10": 1.68, "RPBE": 1.76}, {"member": "Pd", "note": "Its flat form's atoms differ in height by 1.2 Å, so that form isn't a level layer. Its own record lists doubts.", "PBEsol": 2.37, "r²SCAN+rVV10": 2.38, "RPBE": 1.85}, {"member": "Pt", "note": "A reacted structure lies 1.9 eV lower in PBEsol. Its own record lists doubts.", "PBEsol": 2.74, "r²SCAN+rVV10": 2.71, "RPBE": 2.16}, {"member": "Re", "note": "A reacted structure lies 1.8 eV lower in PBEsol. Its own record lists doubts.", "PBEsol": 3.32, "r²SCAN+rVV10": 3.38, "RPBE": 3.26}, {"member": "Rh", "note": "Its own record lists doubts.", "PBEsol": 2.25}, {"member": "Ru", "note": "A reacted structure lies 3.0 eV lower in PBEsol. Its own record lists doubts.", "PBEsol": 3.32, "RPBE": 3.22}, {"member": "Ta", "note": "The surface reacts, and a lower structure may well have been missed.", "PBEsol": -0.43, "r²SCAN+rVV10": -0.67, "RPBE": -0.48}, {"member": "Ti", "note": "The surface reacts, and a lower structure may well have been missed.", "PBEsol": -1.63, "r²SCAN+rVV10": -1.94, "RPBE": -1.54}, {"member": "W", "note": "A reacted structure lies 4.9 eV lower in PBEsol. Its own record lists doubts.", "PBEsol": 3.26, "r²SCAN+rVV10": 3.33, "RPBE": 3.22}, {"member": "Zn", "note": "Its own record lists doubts.", "PBEsol": 1.24, "r²SCAN+rVV10": 1.28, "RPBE": 0.7}], "agreement": {"margin": 0.04, "r²SCAN+rVV10 against PBEsol": {"on_each_member's_sign": {"agree": 15, "disagree": 0, "too_close_to_tell": 1}, "on_each_pair's_order": {"agree": 113, "disagree": 3, "too_close_to_tell": 4}, "mean_difference": -0.0294, "mean_absolute_difference_as_percent_of_the_mean_size": 5.5, "mean_absolute_difference_in_changes_between_members_as_percent_of_their_mean_size": 10.0}, "RPBE against PBEsol": {"on_each_member's_sign": {"agree": 16, "disagree": 0}, "on_each_pair's_order": {"agree": 109, "disagree": 6, "too_close_to_tell": 5}, "mean_difference": -0.138, "mean_absolute_difference_as_percent_of_the_mean_size": 12.6, "mean_absolute_difference_in_changes_between_members_as_percent_of_their_mean_size": 21.2}}}]}